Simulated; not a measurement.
{"film": "amorphous In–Ga–Zn oxide (In:Ga:Zn = 3:1:2)", "defect": "one added O", "series": "Added O atoms in amorphous In–Ga–Zn oxide (In:Ga:Zn = 3:1:2), from site to site", "method": "Plane-wave PAW DFT in our DFT code, at the one k-point (¼, ¼, ¼) and at the film's own fixed lattice. r²SCAN found the structures, with the middle of a smooth cutoff at 330 eV in the searches and then at 540 eV. HSE06, DD-PBE0 and HISS are single points at those structures, at 510 eV. DD-PBE0 has 1/ε∞ = 0.26 of exact exchange, by the film's calculated ε∞, and HISS is a double range-separated hybrid. An even number of electrons was relaxed without spin, and then tested for a lower magnetic state in r²SCAN, but in the hybrids only at a peroxide's saddles with a narrow gap. \"HSE06, relaxed\" is no single point, but has each structure converged again in HSE06. At each charge DFT relaxed starting structures about the site. Where a first round of those gave a form of the wanted sort, with an even number of electrons, a learned potential proposed more. The lowest form of that sort was taken, which needn't be the lowest in the cell. Where hops were searched, it then settled, step by step, into any lower minimum that it reaches with its charge kept, either over less than 0.2 eV or, if that minimum is no hop away, by a way no higher than its lowest hop. The film wasn't annealed about it. At −2 the added O is an oxide ion like the rest, and is taken to be the one that is left over when all O are matched to the perfect film's sites by the least movement. At 0 two O are bonded, as a peroxide. The first starts lay within about 3.5 Å of the chosen O, and were followed wherever they relaxed to. The charge −1, which has one hole within 4.2 Å of the added O, was searched from their forms. A single hole counts as trapped if two atoms have at least 0.45 of its spin in r²SCAN, by Hirshfeld's moments. r²SCAN tends to spread a hole, and to distort the film too little about it. It may find none where a hybrid would, and the hybrids' single points may bind one too weakly. That, or a missed form, would make the correlation energy U too low. So a hole was also relaxed in HSE06 directly, with the metals pushed back from one O near the defect, and the spin set there. It began from r²SCAN's lowest minimum, or from the form with no hole, and r²SCAN's starts may include its result. In \"HSE06, relaxed\", levels and comparisons between sites take the lower of the two forms, unless that hole went over 4.2 Å away. Where it's over 0.1 eV the lower, those comparisons leave out the other methods' values that involve this charge, as a film's means always do. They leave out those values in every method where HSE06's hole didn't stay at the defect, and r²SCAN's lies over 0.2 eV above one that spread or went elsewhere. A hop moves the defect by over 1.5 Å, or changes which anions are bonded to each other. It keeps its charge all the way, and in r²SCAN has a barrier back of at least 0.15 eV. Ways on which the charge leaves for a band weren't aimed at, and don't count. An oxide ion often moves by pushing on the next, so any O within 3 Å of it may make that move. But where the spare's own place moves no more than 1.5 Å, it's called a rearrangement, and isn't ranked among the ion's hops. A peroxide's paths were searched without spin, so a lower one on which its two holes part would be missed. A hop's barrier is r²SCAN's highest saddle over the start, with no zero-point energy or correction for images. Where it has several, those within 0.1 eV of that one were tested too, and some lower ones, as where its prefactor is large. So was every saddle at which a peroxide's bond is over 1.6 Å long, or shared with a third O, as the hybrids raise those. Its rate adds the waiting time over any of them that lengthens the wait by a quarter or more in some method. An untested one may still be the slowest. A rate is along that one way, and counts no time in any minimum but the start. A hop's end may fall further. A single hop may be undone, so these aren't the activation energies of diffusion. Climbing-image nudged elastic bands (NEBs) ran towards the likeliest neighbouring minima. A saddle was sought at each hump, and any that converged was relaxed down both sides, until saddles, or NEBs with no hump, joined the two ends, or a few rounds had run. The lowest hops found are given, with each sort of end in turn. Rates are from harmonic transition-state theory with quantum modes and no thermal expansion, times Skodje and Truhlar's tunnelling factor for a parabolic barrier. A prefactor is one saddle's rate divided by exp(−barrier/kT), so it includes the zero-point energy, which the barrier leaves out. Every method's rate has r²SCAN's prefactor, in which any other mode within 15 cm⁻¹ of zero counts as 15. The modes are the whole cell's, at the lower cutoff. Structures and charges are r²SCAN's. A way that was still unjoined after a few rounds of NEBs was dropped, unless those put it under every joined hop, in which case more were run. In, Ga and Zn count as bonded to O, F or N within 2.65, 2.35 and 2.5 Å, and to Cl within 0.35 more. Two anions are bonded within 2.1 Å, or 2.3 with Cl. A metal's count of O leaves out an added O₂. Its bond to O is broken or made if it passes that length by 0.15 Å on both sides.", "film's_making": "The film is modelled by 7 cubic, periodic and stoichiometric cells of 168 atoms, with no surface and no hydrogen of their own. A learned potential cooled each from a melt, at 10 K/ps from 1,900 to 700 K, at no pressure. 1 more of this film's cells was dropped for beginning to crystallise. r²SCAN relaxed the cells to zero pressure, though a cube keeps a shear stress of about 1 GPa, and aged them: it put a vacancy (neutral, and +2) or a proton at each O, or a hydride beside each metal atom, relaxed, undid that and relaxed again, and kept any form that was over 0.04 eV lower with no O–O or metal–metal bond. A wider search can still find lower ones. A sputtered or ALD film isn't made so, and its structure may differ.", "known_errors": "At 14 sites of seven such defects in two compositions, r²SCAN's search was repeated with about twice the starts and paths. Two, of F and Cl in an O's place, found lower starts and hadn't ended. Of the others' 14 lowest barriers, eight stayed within 0.05 eV, and six fell, by 3 to 23%, so a lower hop is often missed. Converged again in cells four times as large, in r²SCAN at the lower cutoff, 13 barriers moved by 0.06 eV (root mean square; 4% of their mean), and one of them by about 20%. Another, which moves 26 atoms, didn't converge there. At the same structures, 94 r²SCAN barriers, none of them O₂'s, differed in VASP by 0.05 eV (root mean square; 4% of their mean), and the oxide ion's by 9%. Against the RPA at the same structures, 131 barriers of F, Cl, N₂ and the oxide ion differed by 8% in r²SCAN, 4% in HSE06, 5% in DD-PBE0 and 14% in HISS (root mean squares, over their mean of 1.3 eV). But 31 of a peroxide were on average 5% under the RPA's in r²SCAN, and 28% over it in HSE06, 33% in DD-PBE0 and 55% in HISS. These defects' prefactors weren't tested, and nor was the harmonic approximation.", "lab_check": "We know of no measured barrier or rate that is surely this defect's, so these values are unchecked.", "cell": {"atoms": "In36 Ga12 Zn24 O96", "side_Å": 12.93, "film's_density_g/cm³": 6.19}, "site": "cell 4, site 73, an O that was chosen at random, apart from its cell's others", "charges": [{"charge": "−2", "start": {"it_is": "an oxide ion", "its_anions": [{"atom": "O", "its_metals_(and_how_many_O_each_has)": "Ga at 1.83 Å (4 O), In at 2.14 Å (6 O), In at 2.25 Å (6 O)", "Bader_charge_e": -1.32}]}, "other_charges'_lowest_forms,_with_electrons_at_the_conduction_edge": {"0": {"away_Å": 1.5, "over_this_start,_with_that_move_but_no_barrier_eV": {"r²SCAN": 1.15, "HSE06": 1.47, "DD-PBE0": 2.16, "HISS": 2.4, "HSE06, relaxed": 1.54}}, "−1": {"away_Å": 0.9, "over_this_start,_with_that_move_but_no_barrier_eV": {"r²SCAN": 1.32, "HSE06": 1.67, "DD-PBE0": 2.02, "HISS": 2.22, "HSE06, relaxed": 1.71}}}, "search": "22 relaxations at neighbouring places, 31 NEBs and 33 saddles, some of which may be the same", "hops": [{"hop": "the spare oxide ion moves on", "the_spare's_place_moves,_whichever_O_takes_it,_by_Å": 8.92, "saddles_on_the_way": 3, "film's_change": {"furthest_move": "O by 1.78 Å", "move_over_0.5_Å": "12 O, 2 In, 1 Zn and 1 Ga", "bonds_broken": "6 In–O and 3 Zn–O", "bonds_made": "7 In–O and 3 Zn–O"}, "saddle": {"its_unstable_mode_moves_most": "O", "moving_O's_metals": "Zn at 1.96 Å (4 O), In at 2.09 Å (4 O), In at 2.37 Å (6 O)", "atoms_within_3.5_Å_of_the_moving_O_xyz": "O 0.00 0.00 0.00; Zn 0.29 -0.79 1.77; In 0.01 -1.38 -1.57; In -0.48 2.01 1.16; In -2.59 -0.76 0.52; In 2.48 0.63 -1.04; O 0.59 0.91 2.67; O 2.75 -1.12 0.14; O -2.23 1.02 1.71; O -1.99 -1.84 -1.40; O -1.24 2.75 -0.66; O 1.35 -0.34 -2.76; O -1.43 -1.83 2.09; O 1.40 2.98 1.18", "imaginary_wavenumber_cm⁻¹": 95}, "end": {"it_is": "an oxide ion", "its_anions": [{"atom": "O", "its_metals_(and_how_many_O_each_has)": "Ga at 1.88 Å (4 O), Zn at 2.14 Å (5 O), In at 2.25 Å (5 O), In at 2.31 Å (5 O)", "Bader_charge_e": -1.31}]}, "end_over_the_start_eV": {"r²SCAN": 0.42, "HSE06": 0.59, "DD-PBE0": 0.61, "HISS": 0.86, "HSE06, relaxed": 0.57}, "barrier_eV": {"r²SCAN": 0.72, "HSE06": 0.75, "DD-PBE0": 0.75, "HSE06, relaxed": 0.75}, "barrier's_range_across_methods": {"eV": 0.03, "percent_of_their_mean": 4}, "zero-point_change_eV": -0.01, "other_saddles_that_slow_it": [{"over_r²SCAN's_highest_eV": {"r²SCAN": 0.0, "HSE06": 0.05, "DD-PBE0": 0.06, "HISS": 0.17}, "imaginary_wavenumber_cm⁻¹": 96, "zero-point_change_eV": -0.04, "prefactor_THz": {"100 °C": 56.0, "250 °C": 48.0, "400 °C": 45.0}}], "rates": {"100 °C": {"prefactor_THz": 33.0, "log10_of_the_rate_per_second": {"r²SCAN": 3.6, "HSE06": 2.8, "DD-PBE0": 2.7, "HISS": 1.4, "HSE06, relaxed": 2.8}, "range_in_decades": 2.3}, "250 °C": {"prefactor_THz": 34.0, "log10_of_the_rate_per_second": {"r²SCAN": 6.4, "HSE06": 5.8, "DD-PBE0": 5.8, "HISS": 4.8, "HSE06, relaxed": 5.8}, "range_in_decades": 1.6}, "400 °C": {"prefactor_THz": 35.0, "log10_of_the_rate_per_second": {"r²SCAN": 7.9, "HSE06": 7.5, "DD-PBE0": 7.4, "HISS": 6.8, "HSE06, relaxed": 7.5}, "range_in_decades": 1.2}}, "notes": ["Its rates count the other saddle given too, while the barrier and the prefactor beside them are those of r²SCAN's highest alone. A height over it is from single points at both saddles, as the search left them, with spin tested only at a narrow gap. Relaxed HSE06 takes HSE06's.", "Much of the cell rearranges on the way, so its barrier and prefactor may depend strongly on the cell's size."]}, {"hop": "the spare oxide ion moves on", "the_spare's_place_moves,_whichever_O_takes_it,_by_Å": 4.53, "saddles_on_the_way": 4, "film's_change": {"furthest_move": "O by 2.31 Å", "move_over_0.5_Å": "7 O and 1 In", "bonds_broken": "4 In–O, 1 Ga–O and 2 Zn–O", "bonds_made": "5 In–O, 1 Ga–O and 1 Zn–O"}, "saddle": {"its_unstable_mode_moves_most": "O", "moving_O's_metals": "Ga at 1.82 Å (5 O), In at 2.05 Å (6 O), In at 2.23 Å (6 O)", "atoms_within_3.5_Å_of_the_moving_O_xyz": "O 0.00 0.00 0.00; Ga 0.82 1.15 1.14; In -1.54 -1.30 -0.39; In 1.26 -0.32 -1.82; O 1.74 1.59 -0.58; O -0.26 -1.75 -1.99; O -0.34 -2.27 1.49; O -0.16 0.34 2.84; O -2.69 0.37 -0.92; In 1.72 -2.05 1.44; In -1.65 2.18 -1.41; Ga -1.23 -1.09 2.62; O -1.93 2.29 0.78; O 2.32 0.51 2.14; O 2.61 -1.80 -0.41; O -2.78 -1.01 1.55; O 0.59 2.99 1.42", "imaginary_wavenumber_cm⁻¹": 94}, "end": {"it_is": "an oxide ion", "its_anions": [{"atom": "O", "its_metals_(and_how_many_O_each_has)": "In at 2.00 Å (6 O), In at 2.06 Å (6 O), In at 2.15 Å (6 O)", "Bader_charge_e": -1.27}]}, "end_over_the_start_eV": {"r²SCAN": 0.22, "HSE06": 0.22, "DD-PBE0": 0.22, "HISS": 0.24, "HSE06, relaxed": 0.2}, "barrier_eV": {"r²SCAN": 0.72, "HSE06": 0.81, "DD-PBE0": 0.82, "HISS": 0.96, "HSE06, relaxed": 0.8}, "barrier's_range_across_methods": {"eV": 0.24, "percent_of_their_mean": 29}, "zero-point_change_eV": -0.06, "other_saddles_that_slow_it": [{"over_r²SCAN's_highest_eV": {"r²SCAN": -0.01, "HSE06": -0.01, "DD-PBE0": -0.02, "HISS": -0.01}, "imaginary_wavenumber_cm⁻¹": 79, "zero-point_change_eV": -0.06, "prefactor_THz": {"100 °C": 200.0, "250 °C": 170.0, "400 °C": 150.0}}, {"over_r²SCAN's_highest_eV": {"r²SCAN": -0.05, "HSE06": -0.08, "DD-PBE0": -0.09, "HISS": -0.16}, "imaginary_wavenumber_cm⁻¹": 148, "zero-point_change_eV": -0.02, "prefactor_THz": {"100 °C": 29.0, "250 °C": 28.0, "400 °C": 27.0}}, {"over_r²SCAN's_highest_eV": {"r²SCAN": -0.06, "HSE06": -0.09, "DD-PBE0": -0.1, "HISS": -0.14}, "imaginary_wavenumber_cm⁻¹": 63, "zero-point_change_eV": -0.04, "prefactor_THz": {"100 °C": 90.0, "250 °C": 80.0, "400 °C": 76.0}}], "rates": {"100 °C": {"prefactor_THz": 440.0, "log10_of_the_rate_per_second": {"r²SCAN": 4.0, "HSE06": 3.1, "DD-PBE0": 3.0, "HISS": 1.2, "HSE06, relaxed": 3.3}, "range_in_decades": 2.8}, "250 °C": {"prefactor_THz": 370.0, "log10_of_the_rate_per_second": {"r²SCAN": 6.7, "HSE06": 6.0, "DD-PBE0": 5.9, "HISS": 4.8, "HSE06, relaxed": 6.1}, "range_in_decades": 1.9}, "400 °C": {"prefactor_THz": 340.0, "log10_of_the_rate_per_second": {"r²SCAN": 8.1, "HSE06": 7.6, "DD-PBE0": 7.6, "HISS": 6.7, "HSE06, relaxed": 7.7}, "range_in_decades": 1.4}}, "notes": ["Its rates count the other saddles given too, while the barrier and the prefactor beside them are those of r²SCAN's highest alone. A height over it is from single points at both saddles, as the search left them, with spin tested only at a narrow gap. Relaxed HSE06 takes HSE06's."]}], "barriers_of_the_other_hops_that_were_found,_in_r²SCAN_at_the_lower_cutoff_eV": [0.77, 0.85, 1.29, 2.53]}, {"charge": "0", "start": {"it_is": "a peroxide ion", "bonds": ["O–O at 1.482 Å"], "its_anions": [{"atom": "O", "its_metals_(and_how_many_O_each_has)": "Ga at 1.89 Å (5 O), In at 2.25 Å (6 O)", "Bader_charge_e": -0.76}, {"atom": "O", "its_metals_(and_how_many_O_each_has)": "In at 2.29 Å (6 O), In at 2.31 Å (6 O)", "Bader_charge_e": -0.68}]}, "other_charges'_lowest_forms,_with_electrons_at_the_conduction_edge": {"−1": {"away_Å": 1.1, "over_this_start,_with_that_move_but_no_barrier_eV": {"r²SCAN": 0.16, "HSE06": 0.2, "DD-PBE0": -0.14, "HISS": -0.18, "HSE06, relaxed": 0.17}}, "−2": {"away_Å": 1.5, "over_this_start,_with_that_move_but_no_barrier_eV": {"r²SCAN": -1.15, "HSE06": -1.47, "DD-PBE0": -2.16, "HISS": -2.4, "HSE06, relaxed": -1.54}}}, "search": "36 relaxations at neighbouring places, 12 NEBs and 16 saddles, some of which may be the same", "hops": [{"hop": "the O–O bond passes to another pair of O", "saddles_on_the_way": 1, "film's_change": {"furthest_move": "O by 1.80 Å", "move_over_0.5_Å": "2 O", "bonds_broken": "1 In–O and 1 Zn–O", "bonds_made": "1 In–O and 1 Zn–O"}, "saddle": {"its_unstable_mode_moves_most": "O", "bonds": ["O–O at 1.916 Å", "O–O at 2.041 Å"], "its_anions": [{"atom": "O", "its_metals_(and_how_many_O_each_has)": "Zn at 1.98 Å (4 O), Zn at 2.00 Å (4 O), In at 2.22 Å (6 O), Zn at 2.38 Å (5 O)", "Bader_charge_e": -1.0}, {"atom": "O", "its_metals_(and_how_many_O_each_has)": "Ga at 1.85 Å (5 O), In at 2.24 Å (6 O), In at 2.55 Å (6 O)", "Bader_charge_e": -1.1}, {"atom": "O", "its_metals_(and_how_many_O_each_has)": "In at 2.14 Å (6 O), Zn at 2.15 Å (5 O)", "Bader_charge_e": -0.7}], "moving_O's_metals": "In at 2.14 Å (6 O), Zn at 2.15 Å (5 O)", "atoms_within_3.5_Å_of_the_moving_O_xyz": "O 0.00 0.00 0.00; O -0.41 1.35 -1.29; O -0.12 -1.68 1.16; In -2.10 0.34 -0.27; Zn 0.44 1.93 0.85; Ga -0.29 -0.56 2.63; Zn 0.56 0.39 -2.75; In 0.85 -2.52 -1.04; O 0.17 1.22 2.65; O -0.12 -1.37 -2.62; O -2.15 0.27 2.18; In 3.06 0.29 -0.25; O 2.33 2.15 0.50; O 2.33 1.09 -2.07; O 2.72 -1.60 -1.16; O -3.10 -1.44 0.34", "imaginary_wavenumber_cm⁻¹": 311}, "end": {"it_is": "a peroxide ion", "bonds": ["O–O at 1.493 Å"], "its_anions": [{"atom": "O", "its_metals_(and_how_many_O_each_has)": "Zn at 1.94 Å (4 O), Zn at 2.00 Å (4 O), In at 2.61 Å (6 O)", "Bader_charge_e": -0.7}, {"atom": "O", "its_metals_(and_how_many_O_each_has)": "Zn at 2.01 Å (4 O), In at 2.09 Å (6 O)", "Bader_charge_e": -0.71}]}, "end_over_the_start_eV": {"r²SCAN": 0.24, "HSE06": 0.19, "DD-PBE0": 0.18, "HISS": 0.12, "HSE06, relaxed": 0.17}, "barrier_eV": {"r²SCAN": 1.11, "HSE06": 1.51, "DD-PBE0": 1.55, "HSE06, relaxed": 1.5}, "barrier's_range_across_methods": {"eV": 0.75, "percent_of_their_mean": 50}, "zero-point_change_eV": -0.06, "rates": {"100 °C": {"prefactor_THz": 180.0, "log10_of_the_rate_per_second": {"r²SCAN": -0.7, "HSE06": -6.2, "DD-PBE0": -6.7, "HISS": -10.9, "HSE06, relaxed": -6.1}, "range_in_decades": 10.1}, "250 °C": {"prefactor_THz": 140.0, "log10_of_the_rate_per_second": {"r²SCAN": 3.4, "HSE06": -0.4, "DD-PBE0": -0.8, "HISS": -3.8, "HSE06, relaxed": -0.3}, "range_in_decades": 7.2}, "400 °C": {"prefactor_THz": 130.0, "log10_of_the_rate_per_second": {"r²SCAN": 5.8, "HSE06": 2.8, "DD-PBE0": 2.5, "HISS": 0.2, "HSE06, relaxed": 2.8}, "range_in_decades": 5.6}}}], "barriers_of_the_other_hops_that_were_found,_in_r²SCAN_at_the_lower_cutoff_eV": [1.12, 1.23, 1.24, 1.34, 1.48, 2.31], "notes": ["r²SCAN's search also met a minimum 0.11 eV under the start, with the defect 2.9 Å away and 3 of the atoms moved by over 0.5 Å.", "In r²SCAN, HSE06, DD-PBE0, HISS and relaxed HSE06, another charge's lowest form lies under the top of every hop that was found, so it may sooner change its charge in a film that has free electrons. Doing so in place may take more."]}], "note_on_the_runs": "A run of rough relaxations has up to four, with the time of all and the steps of the longest.", "run_times": ["rough r²SCAN relaxations of a search, in our DFT code, 15 runs (169 atoms): 535 to 2,495 s each on 4 vCPUs (AMD EPYC, AMD EPYC 9755, Intel Xeon).", "rough r²SCAN bands, with their saddles and descents, in our DFT code, 43 runs (169 atoms): 172 to 4,435 s each on 4 vCPUs (AMD EPYC, AMD EPYC 9755, Intel Xeon).", "r²SCAN saddle search and single point, in our DFT code, 3 runs (169 atoms): 256 to 362 s each on 8 vCPUs (AMD EPYC, AMD EPYC 9755).", "single points in HSE06, DD-PBE0, HISS, with the search for lower states, in our DFT code, 6 runs (169 atoms): 38 to 70 s each on one H100.", "HSE06 saddle search and single point, in our DFT code, 3 runs (169 atoms): 29 to 46 s each on one H100.", "r²SCAN relaxation and single point, in our DFT code, 3 runs (169 atoms): 195 to 480 s each on 8 vCPUs (AMD EPYC, AMD EPYC 9755, Intel Xeon).", "HSE06 relaxation and single point, in our DFT code, 3 runs (169 atoms): 24 to 33 s each on one H100.", "the whole cell's rough r²SCAN force constants, by finite differences, in our DFT code, 9 runs (169 atoms): 174 to 227 s each on one H100.", "single points in r²SCAN, HSE06, DD-PBE0, HISS, with the search for lower states, in our DFT code, 6 runs (169 atoms): 40 to 56 s each on one H100."]}